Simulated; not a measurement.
{"formula": "Cs3GdSb2O6", "space_group": "P-3m1", "property": "phonon spectrum", "method": {"name": "harmonic phonons by finite displacements in r²SCAN", "program": "The DFT code for the forces and phonopy 4.13 for the interpolation, with our own scripts for the force constants and sums", "known_error": "In our tests of r²SCAN on magnetic insulators, mostly with a U, the highest optical frequency at Γ, without any longitudinal shift, was typically 1% from the measured one and at worst 35% (17 crystals), and the entropy, which lacks the spins' part, up to 22% too low (4)."}, "notes": ["The force constants are from frozen waves at 4 distinct wavevectors, on a superlattice that is at least 12 Å across.", "The LO–TO splitting is from Born charges and ε∞ found by perturbation theory with PBEsol, on the crystal as relaxed in PBEsol, so the longitudinal modes and the highest frequency are less sure than the rest.", "The sums over the modes are given whether or not the crystal survives to each temperature, and leave out anharmonicity, thermal expansion and the spins' part.", "An instability between the calculated wavevectors could be missed, as could a weak one to a uniform strain.", "The Debye temperature is that of a Debye spectrum with the same mean frequency, and can lie far from the usual one, which rests on the sound waves.", "The dispersion's lines are in the reciprocal axes of the conventional cell, and run from Γ up to the wave that doubles the primitive cell. A point with * is interpolated, which is least sure for the lowest branches, and can make a real mode imaginary. At ζ = 0 the longitudinal modes have their shift for that direction.", "The values leave out spin–orbit coupling.", "The remaining notes are on the crystal's structure and ground state.", "The gap in r²SCAN is typically 20 to 30% too narrow, by our tests.", "r²SCAN can choose the wrong magnetic order, or give one to a crystal that really has none."], "caution": "The crystal's structure or ground state is in some doubt; see the notes after the results.", "structure": {"cell": {"a": 6.294, "c": 7.9}, "sites": [["Cs", "1a", 0, 0, 0], ["Cs", "2d", "1/3", "2/3", 0.3267], ["Gd", "1b", 0, 0, 0.5], ["Sb", "2d", "1/3", "2/3", 0.7822], ["O", "6i", 0.1749, 0.8251, 0.6692]], "relaxed_in": "r²SCAN", "starting_structure": "a guess, made by putting other elements into another crystal's structure, and relaxing or resizing it with learned potentials"}, "values": {"has_imaginary_modes": false, "highest_frequency_cm-1": 749, "optical_frequencies_at_gamma_cm-1": [56, 56, 66, 70, 75, 75, 89, 103, 103, 123, 123, 137, 137, 145, 149, 149, 154, 166, 166, 174, 180, 267, 267, 293, 293, 295, 334, 582, 582, 594, 594, 686, 749], "frequencies_at_zone_boundary_cm-1": {"A": [23, 23, 44, 47, 47, 73, 78, 78, 79, 84, 103, 103, 121, 121, 133, 133, 142, 150, 150, 154, 170, 170, 180, 187, 267, 267, 292, 292, 331, 347, 582, 582, 593, 593, 720, 749], "M": [43, 50, 53, 58, 63, 74, 76, 79, 82, 84, 90, 102, 122, 125, 138, 139, 143, 150, 154, 156, 171, 195, 214, 219, 260, 279, 283, 286, 330, 334, 582, 590, 595, 693, 699, 735], "L": [51, 51, 57, 66, 68, 74, 76, 78, 81, 82, 91, 99, 118, 125, 133, 139, 143, 150, 154, 162, 193, 196, 200, 213, 259, 277, 283, 288, 332, 334, 582, 595, 595, 688, 690, 734]}, "dispersion_cm-1": {"(ζ, 0, 0)": {"ζ = 0": [0, 0, 0, 56, 57, 66, 70, 75, 75, 89, 103, 105, 123, 123, 137, 137, 145, 149, 154, 154, 166, 174, 180, 201, 267, 286, 293, 293, 295, 334, 582, 594, 594, 676, 686, 749], "ζ = 1/4*": [25, 37, 52, 58, 63, 65, 69, 76, 79, 90, 98, 99, 125, 129, 133, 135, 136, 149, 155, 165, 172, 181, 196, 207, 264, 281, 289, 289, 315, 334, 582, 592, 594, 684, 691, 743], "ζ = 1/2": [43, 50, 53, 58, 63, 74, 76, 79, 82, 84, 90, 102, 122, 125, 138, 139, 143, 150, 154, 156, 171, 195, 214, 219, 260, 279, 283, 286, 330, 334, 582, 590, 595, 693, 699, 735]}, "(ζ, ζ, 0)": {"ζ = 0": [0, 0, 0, 56, 57, 66, 70, 75, 75, 89, 103, 105, 123, 123, 137, 137, 145, 149, 154, 154, 166, 174, 180, 201, 267, 286, 293, 293, 295, 334, 582, 594, 594, 676, 686, 749], "ζ = 1/3*": [51, 52, 52, 60, 60, 71, 77, 78, 78, 86, 100, 100, 121, 121, 140, 140, 146, 146, 157, 157, 167, 211, 211, 213, 263, 280, 280, 289, 331, 331, 588, 588, 592, 699, 699, 731], "ζ = 1/2": [43, 50, 53, 58, 63, 74, 76, 79, 82, 84, 90, 102, 122, 125, 138, 139, 143, 150, 154, 156, 171, 195, 214, 219, 260, 279, 283, 286, 330, 334, 582, 590, 595, 693, 699, 735]}, "(0, 0, ζ)": {"ζ = 0": [0, 0, 0, 56, 56, 70, 71, 75, 75, 99, 103, 103, 123, 123, 137, 137, 145, 149, 149, 154, 166, 166, 180, 187, 267, 267, 293, 293, 334, 340, 582, 582, 594, 594, 720, 749], "ζ = 1/4*": [15, 15, 29, 52, 52, 71, 74, 77, 77, 94, 103, 103, 122, 122, 135, 135, 143, 150, 150, 154, 168, 168, 180, 187, 267, 267, 292, 292, 332, 344, 582, 582, 594, 594, 720, 749], "ζ = 1/2": [23, 23, 44, 47, 47, 73, 78, 78, 79, 84, 103, 103, 121, 121, 133, 133, 142, 150, 150, 154, 170, 170, 180, 187, 267, 267, 292, 292, 331, 347, 582, 582, 593, 593, 720, 749]}}, "density_of_states": {"bin_width_cm-1": 40, "percent_of_modes": [2, 21, 11, 19, 9, 4, 5, 6, 5, 0, 0, 0, 0, 0, 8, 0, 1, 4, 3]}, "mean_frequency_cm-1": 233, "mean_frequency_by_element_cm-1": {"Cs": 73, "Gd": 127, "Sb": 177, "O": 350}, "debye_temperature_of_the_mean_frequency_K": 448, "widest_gap_cm-1": 235, "branch_groups": [{"branches": 12, "range_cm-1": [0, 105], "kinetic_energy_percent": {"Cs": 70, "Sb": 15, "Gd": 11}}, {"branches": 12, "range_cm-1": [117, 219], "kinetic_energy_percent": {"O": 55, "Sb": 27, "Gd": 14}}, {"branches": 6, "range_cm-1": [259, 347], "kinetic_energy_percent": {"O": 91}}, {"branches": 6, "range_cm-1": [582, 749], "kinetic_energy_percent": {"O": 91}}], "zero_point_energy_meV_per_atom": 43.4, "vibrational_free_energy_meV_per_atom": {"50 K": 43, "100 K": 38, "200 K": 19, "298 K": -10, "600 K": -139, "1000 K": -368}, "vibrational_entropy_J_per_K_mol_atoms": {"50 K": 4.8, "100 K": 12.5, "200 K": 24.2, "298 K": 32.4, "600 K": 48.5, "1000 K": 60.9}, "isochoric_heat_capacity_J_per_K_mol_atoms": {"50 K": 8.0, "100 K": 14.2, "200 K": 19.4, "298 K": 21.6, "600 K": 23.9, "1000 K": 24.5}, "isochoric_specific_heat_at_298_K_J_per_g_K": 0.29, "mean_on_site_force_constant_N_per_m": {"Cs": 47, "Gd": 178, "Sb": 397, "O": 157}, "rms_displacement_along_one_axis_at_298_K_Å": {"Cs": 0.12, "Gd": 0.084, "Sb": 0.086, "O": 0.117}, "rms_displacement_along_one_axis_at_0_K_Å": {"Cs": 0.044, "Gd": 0.033, "Sb": 0.035, "O": 0.067}, "rms_displacement_by_axis_at_298_K_Å": {"Cs": {"c": 0.126, "perpendicular to c": 0.117}, "Gd": {"c": 0.098, "perpendicular to c": 0.076}, "Sb": {"c": 0.092, "perpendicular to c": 0.083}, "O": {"c": 0.14, "perpendicular to c": 0.104}}}, "ground_state": {"method": "r²SCAN", "program": "dft", "energy_above_hull_meV_per_atom": 0, "magnetic_order": "ferromagnetic", "kind_of_order_is_decided_in_this_method": false}, "notes_on_the_results": {"notes": ["The optical frequencies at Γ are without the shift of the longitudinal modes, which takes none above the highest.", "The zone's boundary is listed only where a wave doubles the cell. The softest mode there has 36% of its kinetic energy on Cs, 30% on Sb, 23% on Gd and 12% on O, and moves the atoms mostly perpendicular to c.", "The forces are those of its calculated ferromagnetic order at 0 K.", "The remaining notes are on the crystal's structure and ground state.", "The magnetic order is undecided, since the lowest states are too close to rank with confidence.", "The gap depends on the order: in r²SCAN and on the same k-points, another state, with opposed spins and no net moment, has a gap that is 0.10 eV wider."]}, "run_times": {"this_property": ["r²SCAN single point (12 atoms, 72 k-points, spin-polarised): 41 s on 4 vCPUs (Intel Xeon).", "r²SCAN single point, 41 runs (spin-polarised): from 11 s (12 atoms, 72 k-points) to 87 s (24 atoms, 36 k-points) on 16 vCPUs, summing to 28 min.", "PBEsol single point, 2 runs (12 atoms, spin-polarised): 14 s (36 k-points) and 29 s (144 k-points) on 4 vCPUs (Intel Xeon).", "PBEsol relaxation (12 atoms, 36 k-points, spin-polarised, 6 steps): 24 s on 4 vCPUs (Intel Xeon).", "PBEsol single point with band energies (12 atoms, 144 k-points, bands at 52 k-points, spin-polarised): 19 s on 16 vCPUs (Intel Xeon).", "PBEsol single point with band energies (12 atoms, 144 k-points, bands at 20 k-points, spin-polarised): 43 s on 4 vCPUs (Intel Xeon).", "PBEsol DFPT permittivity and Born charges with their ground state (12 atoms, 72 k-points, further k-points of its own for the field's response, spin-polarised): 29 s on 16 vCPUs (AMD EPYC).", "phonopy, phonon spectrum and thermal properties from given force constants (12 atoms): 3 s on 4 vCPUs (AMD EPYC).", "phonopy, phonon density of states from given force constants (12 atoms): 2 s on 4 vCPUs (AMD EPYC).", "phonopy, phonon dispersion from given force constants (12 atoms): 2 s on 4 vCPUs (AMD EPYC).", "Together these used 7.9 vCPU-hours."]}}